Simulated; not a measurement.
{"material": "F-43m BeS(110) on Pnma SrZrO₃(001)", "family": "junctions of semiconductors and insulators", "design": {"substrate": "SrZrO3", "film": "BeS", "fit": 1}, "method": "One abrupt interface between two stoichiometric slabs in vacuum, at 0 K, with the film strained to the substrate. Indices are on the axes of each space group's standard setting. Each crystal was relaxed beforehand in r²SCAN+rVV10 in VASP. The learned potential PET-MAD ranked its faces and endings, and with D3 chose the arrangement, and but for magnetic metals and some other magnets set the film's thinning and inner displacements and each slab's far face, which DFT holds as they are. r²SCAN+rVV10 in our DFT code (PAW, 480 eV, dipole correction) relaxed up to 6 Å on each side of the interface, and the same atoms of each slab alone, for up to three pairs of endings. The values are those of the pair with the highest work of separation less the cost of its two cuts, which is the potential's less what the bare slabs gain in DFT. Band edges are those of the unstrained bulk crystals in HSE06, plus any spin–orbit shift from r²SCAN in VASP, lined up by the atoms' potentials in each slab's middle, and followed to the interface along any field there.", "check_against_measurements": {"summary": "The valence offsets were compared with published measurements on 103 pairs, whatever face was measured, and the conduction offsets on 40, many of them derived from measured gaps. They were 0.91 and 0.93 eV off (root mean square). Half of the valence offsets were within 0.38 eV, but 19 missed by over 1 eV, and the worst by 3.9 eV. Sorted afterwards, those with a face that is said to be made neutral by a partly filled plane, or with a warning of a field, did no better than predicting no change, and those with a gap of over 6 eV were about 1.2 eV off. The work and the dipole are unchecked. About a fifth of the library was added after this comparison: most of its magnets, ordered alloys and semimetals, every crystal of over 24 atoms, and those with Pr, Nd or a noble gas.", "properties": {"valence offset": {"bar": "missed, with a mean error in a change of 0.92 eV, against a bar of 0.35 and 1.76 for predicting no change", "least_change_taken_as_resolved": "0.95 eV"}, "conduction offset": {"bar": "missed, with a mean error in a change of 0.70 eV, against a bar of 0.35 and 1.42 for predicting no change", "least_change_taken_as_resolved": "0.95 eV"}}}, "known_limit": "Our DFT code often warns that a k-mesh, which is shifted off Γ, lacks the crystal's symmetry. For 107 bulk crystals with that warning, the HSE06 gaps were within 0.1 eV of VASP's. Its effect on the slabs is untested.", "warnings": ["Nothing tests how far the two crystals would react in time, or whether this interface could be grown. Other faces, endings or oxygen contents can give very different values."], "caution": "Some of these results are doubtful; see the notes after them.", "substrate": {"formula": "SrZrO3", "space_group": "Pnma", "lattice_lengths_A": [5.826, 8.203, 5.782], "face": "(001)", "cells_in_the_ending": 1, "outer_planes_before_relaxing": "O, O at 0.4 Å, O at 1.2 Å, Sr₂Zr₂ at 1.7 Å (the cut goes through a plane of O₂, and leaves it partly filled, with O)", "on_the_relaxed_bare_face": "each element's outermost atom lies at a depth of 0.0 Å for O, 0.9 Å for Sr and 1.0 Å for Zr", "hse06_gap_eV": 5.3, "r2scan_rvv10_gap_without_spin_orbit_coupling_eV": 4.28, "spin_orbit_coupling_included": true, "bare_ionisation_energy_eV": 7.32, "bare_electron_affinity_eV": 2.01}, "film": {"formula": "BeS", "space_group": "F-43m", "lattice_lengths_A": [4.865, 4.865, 4.865], "face": "(110)", "cells_in_the_ending": 1, "outer_planes_before_relaxing": "BeS, BeS at 1.7 Å", "on_the_relaxed_bare_face": "each element's outermost atom lies at a depth of 0.0 Å for S and 0.5 Å for Be", "note": "The lattice lengths are the unstrained crystal's, and the bare levels the strained film's.", "hse06_gap_eV": 4.08, "r2scan_rvv10_gap_without_spin_orbit_coupling_eV": 3.53, "spin_orbit_coupling_included": false, "bare_ionisation_energy_eV": 7.06, "bare_electron_affinity_eV": 2.98}, "fit": "3 cells of BeS(110) on 1 of SrZrO₃(001), with [1-1-2] along [100], in 47.8 Å² and 136 atoms; the film is strained by −2.2% and −2.6% in the plane and +1.4% along its normal", "values": {"valence_offset_eV": 2.6, "conduction_offset_eV": 1.37, "work_of_separation_J_per_m2": 2.04, "shortest_distance_across_A": 1.56, "interface_dipole_eV": 2.34, "alignment": "staggered (type II), with the lower conduction edge in SrZrO₃ and the higher valence edge in BeS"}, "standard_errors": {}, "definitions": {"valence_offset_eV": "The film's valence edge less the substrate's.", "conduction_offset_eV": "The film's conduction edge less the substrate's.", "work_of_separation_J_per_m2": "The energy to part the interface into two relaxed slabs, with the film still strained.", "shortest_distance_across_A": "The shortest distance between an atom of the substrate and one of the film.", "interface_dipole_eV": "How far joining raises the film's levels against the substrate's, from where a common vacuum level puts them."}, "search": ["the learned potential PET-MAD, with D3's dispersion, relaxed 48 placings of 2 pairs of endings, and has a work of separation of 2.09 J/m² for this one", "SrZrO₃ ends, before relaxing and in one cell of its face, in O, O at 0.4 Å, O at 1.2 Å, Sr₂Zr₂ at 1.7 Å (the cut goes through a plane of O₂, and leaves it partly filled, with O)", "BeS ends, before relaxing and in one cell of its face, in BeS, BeS at 1.7 Å"], "other_endings": ["in the same DFT with SrZrO₃ ending in O₂, O at 0.8 Å, Sr₂Zr₂ at 1.2 Å, O at 1.6 Å, which ranks 0.51 J/m² behind: valence offset +2.15 eV, conduction offset +0.93 eV, dipole +2.18 eV and work of separation 1.39 J/m², with a bare ionisation energy of 7.03 eV for SrZrO₃ and Be–O nearest across (its joined cell's furthest atom, of O, moved 0.60 Å)"], "bonding": "shortest distance across 1.56 Å (Be–O, the film's atom first); contacts within 1.17 times their covalent radii and 0.7 Å of both atoms' shortest: Be–O 6.3 per nm² at 1.56–1.67 Å, S–Zr 4.2 per nm² at 2.58–2.71 Å, S–Sr 4.2 per nm² at 2.73–3.12 Å", "structure": {"cell_A": [[5.826, 0.0, 0.0], [0.0, 8.203, 0.0], [0.0, 0.0, 51.84]], "symbols": "O O O Sr Zr Zr Sr O O O O O O Sr Zr Zr Sr O O O O O O Sr Zr Zr Sr O O O O O O Sr Zr Zr Sr O O O O O O Sr Zr Zr Sr O O O O O O Sr Zr Zr Sr O O O O O O Sr Zr Zr Sr O O O Be S Be S Be S Be S Be S Be S Be S Be S Be S Be S Be S Be S Be S Be S Be S Be S Be S Be S Be S Be S Be S Be S Be S Be S Be S Be S Be S Be S Be S Be S Be S Be S Be S", "substrate_atoms": 70, "positions_from_the_learned_potential_A": [[3.85, 0.06, 6.76], [1.86, 4.0, 6.89], [0.12, 6.17, 7.44], [2.95, 2.09, 7.81], [5.5, 8.14, 7.79], [0.2, 4.14, 7.88], [2.79, 6.2, 7.72], [5.69, 2.05, 8.0], [4.08, 4.37, 8.96], [4.4, 7.76, 9.35], [1.12, 4.29, 9.62], [1.45, 8.01, 9.23], [2.85, 2.05, 10.32], [5.74, 6.19, 10.72], [2.89, 8.2, 10.72], [2.96, 4.1, 10.7], [0.15, 2.05, 10.71], [2.91, 6.14, 11.14], [4.59, 3.79, 11.95], [4.59, 0.31, 11.95], [1.67, 3.79, 12.38], [1.67, 0.31, 12.38], [0.11, 6.15, 13.19], [3.09, 2.05, 13.58], [0.0, 0.0, 13.61], [0.0, 4.1, 13.61], [2.74, 6.15, 13.65], [5.72, 2.05, 14.03], [4.15, 4.41, 14.84], [4.15, 7.89, 14.84], [1.24, 4.41, 15.28], [1.24, 7.89, 15.28], [2.81, 2.05, 16.08], [5.65, 6.15, 16.47], [2.91, 0.0, 16.5], [2.91, 4.1, 16.5], [0.18, 2.05, 16.54], [3.02, 6.15, 16.92], [4.59, 3.79, 17.73], [4.59, 0.31, 17.73], [1.67, 3.79, 18.17], [1.67, 0.31, 18.17], [0.11, 6.15, 18.97], [3.09, 2.05, 19.36], [0.0, 0.0, 19.39], [0.0, 4.1, 19.39], [2.74, 6.15, 19.43], [5.72, 2.05, 19.81], [4.15, 4.41, 20.62], [4.15, 7.89, 20.62], [1.23, 4.37, 21.08], [1.26, 7.85, 21.02], [2.89, 2.06, 21.84], [5.65, 6.13, 22.21], [2.89, 0.01, 22.26], [2.9, 4.09, 22.31], [0.1, 2.08, 22.29], [3.0, 6.15, 22.66], [4.6, 3.77, 23.54], [4.38, 0.28, 23.73], [1.65, 3.77, 23.98], [1.44, 0.5, 23.7], [5.82, 6.15, 24.67], [3.03, 2.01, 25.07], [0.16, 8.18, 25.17], [5.78, 4.15, 25.24], [3.05, 6.19, 25.16], [5.65, 2.01, 25.91], [4.1, 4.38, 26.25], [1.81, 7.86, 26.26], [4.88, 1.37, 44.57], [3.14, 2.19, 45.08], [2.25, 1.57, 43.28], [0.29, 2.23, 43.21], [5.16, 1.56, 41.47], [3.2, 2.23, 41.5], [2.25, 1.57, 39.75], [0.29, 2.23, 39.75], [5.16, 1.57, 38.01], [3.2, 2.23, 38.01], [2.25, 1.57, 36.26], [0.29, 2.23, 36.26], [5.16, 1.57, 34.52], [3.2, 2.23, 34.52], [2.25, 1.57, 32.77], [0.29, 2.23, 32.77], [5.16, 1.58, 31.01], [3.21, 2.24, 31.09], [2.23, 1.53, 29.42], [0.3, 2.24, 29.25], [5.14, 1.63, 27.45], [3.18, 2.18, 27.79], [1.0, 6.84, 44.57], [5.08, 7.66, 45.08], [4.19, 7.03, 43.28], [2.23, 7.7, 43.21], [1.27, 7.03, 41.47], [5.14, 7.7, 41.5], [4.19, 7.04, 39.75], [2.23, 7.7, 39.75], [1.28, 7.04, 38.01], [5.14, 7.7, 38.01], [4.19, 7.04, 36.26], [2.23, 7.7, 36.26], [1.28, 7.04, 34.52], [5.14, 7.7, 34.52], [4.19, 7.04, 32.77], [2.23, 7.7, 32.77], [1.25, 7.01, 31.07], [5.13, 7.72, 31.03], [4.13, 7.03, 29.33], [2.18, 7.67, 29.35], [1.26, 7.18, 27.56], [4.99, 7.67, 27.49], [2.94, 4.1, 44.57], [1.2, 4.92, 45.08], [0.31, 4.3, 43.28], [4.18, 4.97, 43.21], [3.21, 4.3, 41.47], [1.25, 4.96, 41.5], [0.3, 4.3, 39.75], [4.17, 4.97, 39.75], [3.22, 4.3, 38.01], [1.26, 4.97, 38.01], [0.3, 4.3, 36.26], [4.17, 4.97, 36.26], [3.22, 4.3, 34.52], [1.26, 4.97, 34.52], [0.3, 4.3, 32.77], [4.17, 4.97, 32.77], [3.24, 4.3, 31.04], [1.27, 4.95, 31.03], [0.34, 4.3, 29.26], [4.21, 4.99, 29.31], [3.33, 4.18, 27.59], [1.32, 4.98, 27.44]], "relaxed_positions_A": [[3.85, 0.06, 6.76], [1.86, 4.0, 6.89], [0.12, 6.17, 7.44], [2.95, 2.09, 7.81], [5.5, 8.14, 7.79], [0.2, 4.14, 7.88], [2.79, 6.2, 7.72], [5.69, 2.05, 8.0], [4.08, 4.37, 8.96], [4.4, 7.76, 9.35], [1.12, 4.29, 9.62], [1.45, 8.01, 9.23], [2.85, 2.05, 10.32], [5.74, 6.19, 10.72], [2.89, 8.2, 10.72], [2.96, 4.1, 10.7], [0.15, 2.05, 10.71], [2.91, 6.14, 11.14], [4.59, 3.79, 11.95], [4.59, 0.31, 11.95], [1.67, 3.79, 12.38], [1.67, 0.31, 12.38], [0.11, 6.15, 13.19], [3.09, 2.05, 13.58], [0.0, 0.0, 13.61], [0.0, 4.1, 13.61], [2.74, 6.15, 13.65], [5.72, 2.05, 14.03], [4.15, 4.41, 14.84], [4.15, 7.89, 14.84], [1.24, 4.41, 15.28], [1.24, 7.89, 15.28], [2.81, 2.05, 16.08], [5.65, 6.15, 16.47], [2.91, 0.0, 16.5], [2.91, 4.1, 16.5], [0.18, 2.05, 16.54], [3.02, 6.15, 16.92], [4.59, 3.79, 17.73], [4.59, 0.31, 17.73], [1.67, 3.79, 18.17], [1.67, 0.31, 18.17], [0.11, 6.15, 18.97], [3.09, 2.05, 19.36], [0.0, 0.0, 19.39], [0.0, 4.1, 19.39], [2.74, 6.15, 19.43], [5.72, 2.05, 19.81], [4.15, 4.41, 20.62], [4.15, 7.89, 20.62], [1.23, 4.37, 21.07], [1.26, 7.85, 21.01], [2.9, 2.06, 21.84], [5.66, 6.12, 22.22], [2.89, 0.01, 22.26], [2.9, 4.09, 22.31], [0.09, 2.08, 22.3], [3.0, 6.15, 22.66], [4.59, 3.77, 23.55], [4.39, 0.27, 23.74], [1.63, 3.77, 23.97], [1.44, 0.49, 23.69], [5.82, 6.16, 24.68], [3.02, 2.01, 25.07], [0.17, 8.18, 25.18], [5.77, 4.14, 25.25], [3.06, 6.19, 25.15], [5.66, 2.01, 25.91], [4.09, 4.39, 26.25], [1.83, 7.86, 26.25], [4.88, 1.37, 44.59], [3.13, 2.19, 45.1], [2.25, 1.56, 43.3], [0.29, 2.23, 43.23], [5.15, 1.56, 41.49], [3.19, 2.23, 41.52], [2.24, 1.56, 39.77], [0.28, 2.23, 39.77], [5.15, 1.56, 38.03], [3.19, 2.23, 38.03], [2.24, 1.56, 36.29], [0.28, 2.23, 36.29], [5.15, 1.56, 34.54], [3.19, 2.23, 34.54], [2.24, 1.56, 32.8], [0.28, 2.23, 32.8], [5.16, 1.58, 31.03], [3.2, 2.24, 31.1], [2.22, 1.53, 29.42], [0.29, 2.24, 29.26], [5.15, 1.63, 27.45], [3.18, 2.18, 27.79], [0.99, 6.83, 44.59], [5.07, 7.65, 45.1], [4.19, 7.03, 43.3], [2.23, 7.7, 43.23], [1.27, 7.03, 41.49], [5.13, 7.7, 41.52], [4.18, 7.03, 39.77], [2.22, 7.7, 39.77], [1.27, 7.03, 38.03], [5.14, 7.7, 38.03], [4.18, 7.03, 36.29], [2.22, 7.7, 36.29], [1.27, 7.03, 34.54], [5.14, 7.7, 34.54], [4.18, 7.03, 32.8], [2.22, 7.7, 32.8], [1.25, 7.01, 31.08], [5.13, 7.71, 31.05], [4.13, 7.03, 29.34], [2.18, 7.68, 29.36], [1.27, 7.18, 27.55], [4.99, 7.67, 27.5], [2.93, 4.1, 44.59], [1.19, 4.92, 45.1], [0.3, 4.3, 43.3], [4.17, 4.97, 43.23], [3.21, 4.29, 41.49], [1.25, 4.96, 41.52], [0.3, 4.3, 39.77], [4.17, 4.97, 39.77], [3.21, 4.3, 38.03], [1.25, 4.97, 38.03], [0.3, 4.3, 36.29], [4.17, 4.97, 36.29], [3.21, 4.3, 34.54], [1.25, 4.97, 34.54], [0.3, 4.3, 32.8], [4.17, 4.97, 32.8], [3.23, 4.3, 31.06], [1.26, 4.95, 31.04], [0.34, 4.31, 29.27], [4.21, 4.98, 29.32], [3.32, 4.18, 27.59], [1.32, 4.99, 27.44]], "largest_force_eV_per_A": 0.072}, "notes_on_the_results": {"warnings": ["SrZrO₃'s bare levels, and so the dipole, are those of its partly filled plane, and may be far from a real surface's. So may the line-up, where the crystals hardly bond."]}, "run_times": ["structure search with the learned potential PET-MAD and D3 (136 atoms): 473 s on 16 vCPUs (AMD EPYC).", "r²SCAN+rVV10 potentials and edges of a bulk crystal in our DFT code, 2 runs (2 to 20 atoms): 4 to 7 s each on 16 vCPUs (AMD EPYC).", "HSE06 band edges of a bulk crystal in our DFT code (20 atoms): 8 s on 60 vCPUs (AMD EPYC).", "HSE06 band edges of a bulk crystal in our DFT code (2 atoms): 6 s on 16 vCPUs (AMD EPYC).", "r²SCAN+rVV10 relaxation of a slab in our DFT code, 5 runs (66 to 136 atoms): 24 to 134 s each on 16 vCPUs (AMD EPYC).", "r²SCAN+rVV10 single point of a slab in our DFT code, 5 runs (66 to 136 atoms): 45 to 192 s each on 16 vCPUs (AMD EPYC, Intel Xeon)."]}